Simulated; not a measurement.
{"formula": "RbCeAgSe3", "space_group": "Cmcm", "property": "orbital make-up of the electronic states", "method": {"name": "r²SCAN+rVV10, with Löwdin's projections of the states", "program": "our DFT code", "known_error": "In our tests on 61 crystals, our DFT code and VASP agreed within 0.05 eV on a centre and 1 point on a share nine times in ten, but another choice of orbitals often changes a share by 10 to 60% of itself, and typically moves a centre by 0.1 eV, or by 0.3 for an early metal's d and 0.7 for a metal's p."}, "notes": ["Our DFT code projects the states on free atoms' orbitals, made orthogonal by Löwdin's method, and our own script averages over energy, so counts and shares are approximate.", "A shell's centre is the mean energy of the middle 80% of its filled states, over all its element's atoms, and its marks are the means around their 10% and 90% points. Its count includes its share of the bonds, so a formally empty shell has one too.", "Energies are from the valence-band top, and states are counted down to −12 eV, or −17 for Rb 4p, Ce 5d and Se 4p. A shell may have gaps between its marks, so its centre is a mean and needn't be a level. Weight in a distant band can pull a mark far out, and the centre too.", "The shares of the highest filled and the lowest empty state are means over any states that are degenerate with them. Those within 0.3 eV can differ, since a flatter band nearby can outweigh that state.", "The rest of the states lies in shells that aren't named, such as most elements' outer s, or in no orbital, as between the atoms. Most metals' empty p shells aren't projected on, so their neighbours' counts and shares take in part of that weight.", "The d shell of Ce is wide enough to take in part of the neighbours' states, so its weight in the filled states can be too high.", "These states are calculated without spin–orbit coupling, which would split Ce 4f, Rb 4p and Se 4p.", "The remaining notes are on the crystal's structure and ground state.", "r²SCAN leaves the 4f electron of trivalent Ce at the Fermi level, which can make an insulator a metal. A partly filled 4f shell has several states in r²SCAN, and a calculation can end in one that is up to 0.1 eV per atom above the lowest.", "r²SCAN+rVV10 puts Cu's and Ag's filled d levels too high, so such a compound's gap is typically 0.6 to 1.1 eV too narrow, and can close."], "caution": "The crystal's structure or ground state is in some doubt; see the notes after the results.", "structure": {"cell": {"a": 4.269, "b": 14.752, "c": 10.89}, "sites": [["Rb", "4c", 0, 0.2537, 0.25], ["Ag", "4c", 0, 0.5404, 0.25], ["Ce", "4a", 0, 0, 0], ["Se", "4c", 0, 0.9344, 0.25], ["Se", "8f", 0, 0.3725, 0.5432]], "relaxed_in": "r²SCAN+rVV10", "starting_structure": "a guess, made by putting other elements into another crystal's structure, and relaxing or resizing it with learned potentials"}, "values": {"filled_shells": {"Rb 4p": {"electrons_per_atom": 6.0, "centre_eV": -10.37, "lower_mark_eV": -10.5, "upper_mark_eV": -10.3}, "Ag 4d": {"electrons_per_atom": 9.8, "centre_eV": -3.64, "lower_mark_eV": -4.2, "upper_mark_eV": -1.4}, "Ce 5d": {"electrons_per_atom": 2.2, "centre_eV": null, "lower_mark_eV": null, "upper_mark_eV": -1.0}, "Ce 4f": {"electrons_per_atom": 1.1, "centre_eV": -0.65, "lower_mark_eV": -1.7, "upper_mark_eV": -0.2}, "Se 4p": {"electrons_per_atom": 4.6, "centre_eV": -1.71, "lower_mark_eV": -3.8, "upper_mark_eV": -0.4}}, "shares_within_0.3_eV_of_the_valence_band_top_percent": {"Se 4p": 65, "Ce 4f": 16, "Ag 4d": 14, "Ce 5d": 2, "the rest": 3}, "shares_within_0.3_eV_of_the_conduction_band_bottom_percent": {"Ce 4f": 97, "Se 4p": 2, "Ce 5d": 1, "the rest": 1}, "shares_of_the_highest_filled_state_percent": {"Se 4p": 53, "Ce 4f": 31, "Ag 4d": 15, "the rest": 1}, "shares_of_the_lowest_empty_state_percent": {"Ce 4f": 99, "the rest": 1}}, "ground_state": {"method": "r²SCAN+rVV10", "program": "our DFT code", "energy_above_hull_meV_per_atom": 0, "magnetic_order": "none"}, "notes_on_the_results": {"notes": ["Part of Ce 5d lies far down, among the s bands, which pull its lower mark down to −10.8 eV, and can pull its centre too, which comes out at −2.96 eV, so neither is given as a value.", "The highest energy at which Rb 4p holds most of the states is −10.19 eV, and the next band begins 5.85 eV above that.", "The remaining notes are on the crystal's structure and ground state.", "Its Ce comes out tetravalent, with no moment, which is doubtful in a compound without N, O, F or Cl: in our tests Ce was trivalent in all 30 such compounds that had a gap and a measured structure, though most of their formulas ask for that. So the real crystal, if it exists, may have moments on Ce, and then a narrower gap or none, whatever the method's usual error."]}, "run_times": {"this_property": ["Our DFT code, r²SCAN+rVV10 single point with density of states (12 atoms, 147 k-points, 980-point k-mesh for the density of states): 81 s on 16 vCPUs (Intel Xeon)."]}}